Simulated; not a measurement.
{"material": "Pmc2₁ AlInN₂(100) [wurtzite (11-20)] on Cm InGa₃N₄(010) [wurtzite (11-20)]", "family": "junctions of semiconductors and insulators", "design": {"substrate": "InGa3N4", "film": "AlInN2", "fit": 1}, "method": "One abrupt interface between two stoichiometric slabs in vacuum, at 0 K, with the film strained to the substrate. Indices are on the axes of each space group's standard setting. Each crystal was relaxed beforehand in r²SCAN+rVV10 in VASP. The learned potential PET-MAD ranked its faces and endings, and with D3 chose the arrangement, and but for magnetic metals and some other magnets set the film's thinning and inner displacements and each slab's far face, which DFT holds as they are. r²SCAN+rVV10 in our DFT code (PAW, 480 eV, dipole correction) relaxed up to 6 Å on each side of the interface, and the same atoms of each slab alone, for up to three pairs of endings. The values are those of the pair with the highest work of separation less the cost of its two cuts, which is the potential's less what the bare slabs gain in DFT. Band edges are those of the unstrained bulk crystals in HSE06, plus any spin–orbit shift from r²SCAN in VASP, lined up by the atoms' potentials in each slab's middle, and followed to the interface along any field there.", "check_against_measurements": {"summary": "The valence offsets were compared with published measurements on 103 pairs, whatever face was measured, and the conduction offsets on 40, many of them derived from measured gaps. They were 0.91 and 0.93 eV off (root mean square). Half of the valence offsets were within 0.38 eV, but 19 missed by over 1 eV, and the worst by 3.9 eV. Sorted afterwards, those with a face that is said to be made neutral by a partly filled plane, or with a warning of a field, did no better than predicting no change, and those with a gap of over 6 eV were about 1.2 eV off. The work and the dipole are unchecked. About a fifth of the library was added after this comparison: most of its magnets, ordered alloys and semimetals, every crystal of over 24 atoms, and those with Pr, Nd or a noble gas.", "properties": {"valence offset": {"bar": "missed, with a mean error in a change of 0.92 eV, against a bar of 0.35 and 1.76 for predicting no change", "least_change_taken_as_resolved": "0.95 eV"}, "conduction offset": {"bar": "missed, with a mean error in a change of 0.70 eV, against a bar of 0.35 and 1.42 for predicting no change", "least_change_taken_as_resolved": "0.95 eV"}}}, "known_limit": "Our DFT code often warns that a k-mesh, which is shifted off Γ, lacks the crystal's symmetry. For 107 bulk crystals with that warning, the HSE06 gaps were within 0.1 eV of VASP's. Its effect on the slabs is untested.", "warnings": ["Under this face, AlInN₂'s ordered cell has planes with unlike shares of In and Al, where a random alloy's are alike. So its bare levels and the values belong to this ordering and ending, and needn't be the alloy's.", "InGa₃N₄ is a small ordered cell, which stands for a crystal whose mixed atoms are usually disordered. Its gap and band edges may differ from a random one's by a few tenths of an eV.", "AlInN₂ is a small ordered cell, which stands for a crystal whose mixed atoms are usually disordered. Its gap and band edges may differ from a random one's by a few tenths of an eV.", "Nothing tests how far the two crystals would react in time, or whether this interface could be grown. Other faces, endings or oxygen contents can give very different values."], "substrate": {"formula": "InGa3N4", "space_group": "Cm", "lattice_lengths_A": [12.058, 3.263, 5.677], "face": "(010)", "cells_in_the_ending": 1, "outer_planes_before_relaxing": "InGa₃N₄, InGa₃N₄ at 1.6 Å", "on_the_relaxed_bare_face": "each element's outermost atom lies at a depth of 0.0 Å for N, 0.1 Å for In and 0.4 Å for Ga", "hse06_gap_eV": 2.19, "r2scan_rvv10_gap_without_spin_orbit_coupling_eV": 1.36, "spin_orbit_coupling_included": true, "bare_ionisation_energy_eV": 6.17, "bare_electron_affinity_eV": 3.99}, "film": {"formula": "AlInN2", "space_group": "Pmc2_1", "lattice_lengths_A": [3.288, 5.762, 5.368], "face": "(100)", "cells_in_the_ending": 1, "outer_planes_before_relaxing": "Al₂N₂, In₂N₂ at 1.6 Å", "on_the_relaxed_bare_face": "each element's outermost atom lies at a depth of 0.0 Å for N, 0.3 Å for Al and 1.6 Å for In", "note": "The lattice lengths are the unstrained crystal's, and the bare levels the strained film's.", "hse06_gap_eV": 2.51, "r2scan_rvv10_gap_without_spin_orbit_coupling_eV": 1.75, "spin_orbit_coupling_included": true, "bare_ionisation_energy_eV": 6.8, "bare_electron_affinity_eV": 4.29}, "fit": "2 cells of AlInN₂(100) on 1 of InGa₃N₄(010), with [010] along [001], in 60.5 Å² and 208 atoms; the film is strained by −0.6% and −1.6% in the plane and +0.9% along its normal", "values": {"valence_offset_eV": -0.31, "conduction_offset_eV": 0.02, "work_of_separation_J_per_m2": 4.28, "shortest_distance_across_A": 1.88, "interface_dipole_eV": 0.32, "alignment": "between types I and II, as the two conduction edges are nearly level"}, "standard_errors": {}, "definitions": {"valence_offset_eV": "The film's valence edge less the substrate's.", "conduction_offset_eV": "The film's conduction edge less the substrate's.", "work_of_separation_J_per_m2": "The energy to part the interface into two relaxed slabs, with the film still strained.", "shortest_distance_across_A": "The shortest distance between an atom of the substrate and one of the film.", "interface_dipole_eV": "How far joining raises the film's levels against the substrate's, from where a common vacuum level puts them."}, "search": ["the learned potential PET-MAD, with D3's dispersion, relaxed 32 placings of 2 pairs of endings, and has a work of separation of 4.25 J/m² for this one", "InGa₃N₄ ends, before relaxing and in one cell of its face, in InGa₃N₄, InGa₃N₄ at 1.6 Å", "AlInN₂ ends, before relaxing and in one cell of its face, in Al₂N₂, In₂N₂ at 1.6 Å", "InGa₃N₄'s indices are on its ordered cell's axes, and its (010) is the (11-20) face of its parent wurtzite", "AlInN₂'s indices are on its ordered cell's axes, and its (100) is the (11-20) face of its parent wurtzite"], "other_endings": ["in the same DFT with AlInN₂ ending in In₂N₂, Al₂N₂ at 1.6 Å, which ranks 0.46 J/m² behind: valence offset −0.29 eV, conduction offset +0.04 eV, dipole −0.83 eV and work of separation 3.81 J/m², with a bare ionisation energy of 5.63 eV for AlInN₂ and N–Ga nearest across (its joined cell's furthest atom, of N, moved 0.25 Å)"], "bonding": "shortest distance across 1.88 Å (Al–N, the film's atom first); contacts within 1.17 times their covalent radii and 0.7 Å of both atoms' shortest: Al–N 6.6 per nm² at 1.88–1.94 Å, N–Ga 5.0 per nm² at 1.96 Å, N–In 1.7 per nm² at 2.12 Å", "structure": {"cell_A": [[5.677, 0.0, 0.0], [0.051, 10.665, 0.0], [0.0, 0.0, 56.0]], "symbols": "In Ga Ga Ga N N N N In Ga Ga Ga N N N N In Ga Ga Ga N N N N In Ga Ga Ga N N N N In Ga Ga Ga N N N N In Ga Ga Ga N N N N In Ga Ga Ga N N N N In Ga Ga Ga N N N N In Ga Ga Ga N N N N In Ga Ga Ga N N N N In Ga Ga Ga N N N N In Ga Ga Ga N N N N In Ga Ga Ga N N N N In Ga Ga Ga N N N N In In N N Al Al N N In In N N Al Al N N In In N N Al Al N N In In N N Al Al N N In In N N Al Al N N In In N N Al Al N N In In N N Al Al N N In In N N Al Al N N In In N N Al Al N N In In N N Al Al N N In In N N Al Al N N In In N N Al Al N N", "substrate_atoms": 112, "positions_from_the_learned_potential_A": [[2.76, 5.26, 7.61], [1.18, 2.55, 7.91], [2.64, 10.59, 7.88], [1.16, 7.87, 7.96], [2.9, 3.23, 7.67], [0.99, 0.77, 7.46], [2.8, 8.75, 7.8], [0.87, 6.09, 7.62], [5.63, 0.02, 9.13], [3.83, 8.04, 9.27], [5.7, 5.36, 9.2], [3.82, 2.66, 9.25], [5.69, 8.57, 9.33], [3.92, 6.1, 9.16], [0.02, 3.35, 9.26], [3.65, 0.7, 9.27], [2.88, 5.35, 10.86], [0.97, 2.7, 10.93], [2.79, 0.01, 10.92], [0.98, 7.96, 10.94], [2.87, 3.22, 10.91], [1.02, 0.77, 10.84], [2.85, 8.67, 10.92], [0.86, 6.0, 10.88], [0.0, 0.0, 12.52], [3.82, 8.04, 12.52], [5.67, 5.35, 12.52], [3.78, 2.62, 12.52], [0.04, 8.54, 12.52], [3.91, 6.12, 12.52], [5.66, 3.35, 12.52], [3.67, 0.67, 12.52], [2.87, 5.33, 14.15], [0.95, 2.71, 14.15], [2.81, 0.02, 14.15], [0.97, 7.96, 14.15], [2.86, 3.21, 14.15], [1.05, 0.78, 14.15], [2.85, 8.68, 14.15], [0.86, 6.0, 14.15], [0.0, 0.0, 15.78], [3.82, 8.04, 15.78], [5.67, 5.35, 15.78], [3.78, 2.62, 15.78], [0.04, 8.54, 15.78], [3.91, 6.12, 15.78], [5.66, 3.35, 15.78], [3.67, 0.67, 15.78], [2.87, 5.33, 17.42], [0.95, 2.71, 17.42], [2.81, 0.02, 17.42], [0.97, 7.96, 17.42], [2.86, 3.21, 17.42], [1.05, 0.78, 17.42], [2.85, 8.68, 17.42], [0.86, 6.0, 17.42], [0.0, 0.0, 19.05], [3.82, 8.04, 19.05], [5.67, 5.35, 19.05], [3.78, 2.62, 19.05], [0.04, 8.54, 19.05], [3.91, 6.12, 19.05], [5.66, 3.35, 19.05], [3.67, 0.67, 19.05], [2.87, 5.33, 20.68], [0.95, 2.71, 20.68], [2.81, 0.02, 20.68], [0.97, 7.96, 20.68], [2.86, 3.21, 20.68], [1.05, 0.78, 20.68], [2.85, 8.68, 20.68], [0.86, 6.0, 20.68], [0.0, 0.0, 22.31], [3.82, 8.04, 22.31], [5.67, 5.35, 22.31], [3.78, 2.62, 22.31], [0.04, 8.54, 22.31], [3.91, 6.12, 22.31], [5.66, 3.35, 22.31], [3.67, 0.67, 22.31], [2.87, 5.33, 23.94], [0.95, 2.71, 23.94], [2.81, 0.02, 23.94], [0.97, 7.96, 23.94], [2.86, 3.21, 23.94], [1.05, 0.78, 23.94], [2.85, 8.68, 23.94], [0.86, 6.0, 23.94], [0.0, 0.0, 25.57], [3.81, 8.04, 25.56], [5.67, 5.35, 25.57], [3.79, 2.63, 25.56], [5.71, 8.54, 25.56], [3.9, 6.11, 25.6], [5.66, 3.35, 25.56], [3.67, 0.67, 25.57], [2.88, 5.36, 27.27], [0.95, 2.72, 27.19], [2.82, 0.03, 27.21], [0.96, 7.96, 27.19], [2.85, 3.23, 27.15], [1.06, 0.79, 27.2], [2.85, 8.67, 27.17], [0.85, 6.01, 27.18], [0.0, 0.02, 28.84], [3.81, 8.03, 28.79], [0.03, 5.36, 28.82], [3.78, 2.68, 28.78], [5.71, 8.54, 28.83], [3.89, 6.07, 29.01], [5.67, 3.34, 28.84], [3.68, 0.71, 28.85], [5.72, 10.6, 48.5], [3.87, 7.94, 48.51], [0.19, 8.54, 48.54], [3.71, 5.88, 48.53], [1.03, 8.01, 46.95], [2.84, 0.01, 46.95], [1.17, 6.14, 46.96], [2.72, 8.81, 46.97], [0.08, 0.02, 45.28], [3.79, 8.0, 45.28], [0.21, 8.51, 45.27], [3.69, 5.83, 45.27], [1.03, 8.01, 43.63], [2.88, 10.65, 43.63], [1.17, 6.13, 43.63], [2.74, 8.77, 43.63], [0.07, 0.02, 41.97], [3.79, 7.99, 41.97], [0.2, 8.52, 41.97], [3.69, 5.82, 41.97], [1.03, 8.01, 40.31], [2.88, 10.65, 40.31], [1.17, 6.13, 40.31], [2.74, 8.77, 40.31], [0.07, 0.02, 38.65], [3.79, 7.99, 38.65], [0.2, 8.52, 38.65], [3.69, 5.82, 38.65], [1.03, 8.01, 36.99], [2.88, 10.65, 36.99], [1.17, 6.13, 36.99], [2.74, 8.77, 36.99], [0.07, 0.02, 35.33], [3.79, 7.99, 35.33], [0.2, 8.52, 35.33], [3.69, 5.82, 35.33], [1.04, 7.99, 33.68], [2.88, 10.65, 33.68], [1.15, 6.12, 33.67], [2.74, 8.78, 33.66], [0.12, 10.66, 32.05], [3.79, 8.01, 31.98], [0.21, 8.49, 32.02], [3.67, 5.85, 32.07], [1.03, 7.97, 30.36], [2.81, 0.02, 30.4], [1.12, 6.07, 30.27], [2.75, 8.78, 30.25], [5.7, 5.27, 48.5], [3.85, 2.6, 48.51], [0.16, 3.21, 48.54], [3.68, 0.55, 48.53], [1.0, 2.68, 46.95], [2.86, 5.35, 46.95], [1.14, 0.81, 46.96], [2.7, 3.47, 46.97], [0.1, 5.35, 45.28], [3.77, 2.67, 45.28], [0.18, 3.18, 45.27], [3.66, 0.5, 45.27], [1.01, 2.68, 43.63], [2.85, 5.31, 43.63], [1.14, 0.8, 43.63], [2.71, 3.44, 43.63], [0.1, 5.35, 41.97], [3.76, 2.65, 41.97], [0.17, 3.18, 41.97], [3.66, 0.48, 41.97], [1.01, 2.68, 40.31], [2.85, 5.31, 40.31], [1.14, 0.8, 40.31], [2.71, 3.44, 40.31], [0.1, 5.35, 38.65], [3.76, 2.65, 38.65], [0.17, 3.18, 38.65], [3.66, 0.48, 38.65], [1.01, 2.68, 36.99], [2.85, 5.31, 36.99], [1.14, 0.8, 36.99], [2.71, 3.44, 36.99], [0.1, 5.35, 35.33], [3.76, 2.65, 35.33], [0.17, 3.18, 35.33], [3.66, 0.48, 35.33], [1.01, 2.67, 33.68], [2.84, 5.32, 33.69], [1.14, 0.8, 33.68], [2.71, 3.44, 33.66], [0.08, 5.36, 32.01], [3.77, 2.67, 31.99], [0.18, 3.2, 32.04], [3.66, 0.5, 32.04], [1.0, 2.72, 30.38], [2.86, 5.34, 30.42], [1.13, 0.84, 30.42], [2.76, 3.45, 30.25]], "relaxed_positions_A": [[2.76, 5.26, 7.61], [1.18, 2.55, 7.91], [2.64, 10.59, 7.88], [1.16, 7.87, 7.96], [2.9, 3.23, 7.67], [0.99, 0.77, 7.46], [2.8, 8.75, 7.8], [0.87, 6.09, 7.62], [5.63, 0.02, 9.13], [3.83, 8.04, 9.27], [5.7, 5.36, 9.2], [3.82, 2.66, 9.25], [5.69, 8.57, 9.33], [3.92, 6.1, 9.16], [0.02, 3.35, 9.26], [3.65, 0.7, 9.27], [2.88, 5.35, 10.86], [0.97, 2.7, 10.93], [2.79, 0.01, 10.92], [0.98, 7.96, 10.94], [2.87, 3.22, 10.91], [1.02, 0.77, 10.84], [2.85, 8.67, 10.92], [0.86, 6.0, 10.88], [0.0, 0.0, 12.52], [3.82, 8.04, 12.52], [5.67, 5.35, 12.52], [3.78, 2.62, 12.52], [0.04, 8.54, 12.52], [3.91, 6.12, 12.52], [5.66, 3.35, 12.52], [3.67, 0.67, 12.52], [2.87, 5.33, 14.15], [0.95, 2.71, 14.15], [2.81, 0.02, 14.15], [0.97, 7.96, 14.15], [2.86, 3.21, 14.15], [1.05, 0.78, 14.15], [2.85, 8.68, 14.15], [0.86, 6.0, 14.15], [0.0, 0.0, 15.78], [3.82, 8.04, 15.78], [5.67, 5.35, 15.78], [3.78, 2.62, 15.78], [0.04, 8.54, 15.78], [3.91, 6.12, 15.78], [5.66, 3.35, 15.78], [3.67, 0.67, 15.78], [2.87, 5.33, 17.42], [0.95, 2.71, 17.42], [2.81, 0.02, 17.42], [0.97, 7.96, 17.42], [2.86, 3.21, 17.42], [1.05, 0.78, 17.42], [2.85, 8.68, 17.42], [0.86, 6.0, 17.42], [0.0, 0.0, 19.05], [3.82, 8.04, 19.05], [5.67, 5.35, 19.05], [3.78, 2.62, 19.05], [0.04, 8.54, 19.05], [3.91, 6.12, 19.05], [5.66, 3.35, 19.05], [3.67, 0.67, 19.05], [2.87, 5.33, 20.68], [0.95, 2.71, 20.68], [2.81, 0.02, 20.68], [0.97, 7.96, 20.68], [2.86, 3.21, 20.68], [1.05, 0.78, 20.68], [2.85, 8.68, 20.68], [0.86, 6.0, 20.68], [0.0, 0.0, 22.31], [3.82, 8.04, 22.31], [5.67, 5.35, 22.31], [3.78, 2.62, 22.31], [0.04, 8.54, 22.31], [3.91, 6.12, 22.31], [5.66, 3.35, 22.31], [3.67, 0.67, 22.31], [2.87, 5.33, 23.94], [0.95, 2.71, 23.94], [2.81, 0.02, 23.94], [0.97, 7.96, 23.94], [2.86, 3.21, 23.94], [1.05, 0.78, 23.94], [2.85, 8.68, 23.94], [0.86, 6.0, 23.94], [0.0, 0.0, 25.57], [3.82, 8.04, 25.56], [5.67, 5.35, 25.56], [3.78, 2.63, 25.56], [5.71, 8.54, 25.56], [3.9, 6.11, 25.61], [5.66, 3.34, 25.57], [3.67, 0.67, 25.57], [2.88, 5.36, 27.28], [0.96, 2.72, 27.19], [2.82, 0.03, 27.21], [0.96, 7.96, 27.19], [2.85, 3.23, 27.15], [1.06, 0.79, 27.2], [2.85, 8.67, 27.17], [0.85, 6.01, 27.18], [0.0, 0.01, 28.84], [3.81, 8.02, 28.78], [0.03, 5.36, 28.82], [3.78, 2.68, 28.77], [5.7, 8.53, 28.83], [3.89, 6.06, 29.02], [5.67, 3.34, 28.84], [3.67, 0.71, 28.86], [5.72, 10.59, 48.52], [3.87, 7.93, 48.52], [0.19, 8.53, 48.56], [3.71, 5.87, 48.55], [1.03, 8.01, 46.96], [2.83, 0.01, 46.96], [1.17, 6.13, 46.98], [2.72, 8.8, 46.98], [0.08, 0.01, 45.29], [3.79, 8.0, 45.3], [0.2, 8.5, 45.29], [3.69, 5.83, 45.28], [1.03, 8.0, 43.64], [2.88, 10.64, 43.64], [1.17, 6.13, 43.64], [2.74, 8.77, 43.64], [0.07, 0.01, 41.98], [3.79, 7.98, 41.98], [0.19, 8.51, 41.98], [3.68, 5.81, 41.98], [1.03, 8.0, 40.32], [2.88, 10.64, 40.32], [1.17, 6.13, 40.32], [2.74, 8.77, 40.32], [0.07, 0.01, 38.66], [3.79, 7.98, 38.66], [0.19, 8.51, 38.66], [3.68, 5.81, 38.66], [1.03, 8.0, 37.0], [2.88, 10.64, 37.0], [1.17, 6.13, 37.0], [2.74, 8.77, 37.0], [0.07, 0.01, 35.34], [3.79, 7.98, 35.34], [0.19, 8.51, 35.34], [3.68, 5.81, 35.34], [1.04, 7.99, 33.69], [2.87, 10.65, 33.69], [1.15, 6.12, 33.68], [2.73, 8.78, 33.67], [0.13, 10.66, 32.05], [3.78, 8.01, 31.98], [0.21, 8.48, 32.02], [3.67, 5.84, 32.08], [1.02, 7.97, 30.35], [2.81, 0.03, 30.4], [1.13, 6.07, 30.27], [2.75, 8.78, 30.25], [5.69, 5.26, 48.52], [3.84, 2.6, 48.52], [0.16, 3.2, 48.56], [3.68, 0.54, 48.55], [1.0, 2.68, 46.96], [2.86, 5.34, 46.96], [1.14, 0.8, 46.98], [2.7, 3.47, 46.98], [0.1, 5.34, 45.29], [3.76, 2.66, 45.3], [0.18, 3.17, 45.29], [3.66, 0.49, 45.28], [1.0, 2.67, 43.64], [2.85, 5.31, 43.64], [1.14, 0.8, 43.64], [2.71, 3.44, 43.64], [0.1, 5.35, 41.98], [3.76, 2.65, 41.98], [0.17, 3.18, 41.98], [3.66, 0.48, 41.98], [1.0, 2.67, 40.32], [2.85, 5.31, 40.32], [1.14, 0.8, 40.32], [2.71, 3.44, 40.32], [0.1, 5.35, 38.66], [3.76, 2.65, 38.66], [0.17, 3.18, 38.66], [3.66, 0.48, 38.66], [1.0, 2.67, 37.0], [2.85, 5.31, 37.0], [1.14, 0.8, 37.0], [2.71, 3.44, 37.0], [0.1, 5.35, 35.34], [3.76, 2.65, 35.34], [0.17, 3.18, 35.34], [3.66, 0.48, 35.34], [1.01, 2.67, 33.69], [2.84, 5.32, 33.7], [1.14, 0.8, 33.7], [2.71, 3.44, 33.67], [0.08, 5.36, 32.01], [3.76, 2.67, 31.98], [0.18, 3.19, 32.05], [3.66, 0.49, 32.05], [1.0, 2.72, 30.38], [2.87, 5.35, 30.42], [1.13, 0.84, 30.42], [2.75, 3.45, 30.25]], "largest_force_eV_per_A": 0.034}, "run_times": ["structure search with the learned potential PET-MAD and D3 (208 atoms): 515 s on 16 vCPUs (AMD EPYC).", "r²SCAN+rVV10 potentials and edges of a bulk crystal in our DFT code, 2 runs (8 atoms): 5 to 13 s each on 16 vCPUs (AMD EPYC).", "HSE06 band edges of a bulk crystal in our DFT code, 2 runs (8 atoms): 9 s each on 16 vCPUs (AMD EPYC, Intel Xeon).", "r²SCAN+rVV10 relaxation of a slab in our DFT code, 5 runs (96 to 208 atoms): 132 to 428 s each on 16 vCPUs (Intel Xeon).", "r²SCAN+rVV10 single point of a slab in our DFT code, 5 runs (96 to 208 atoms): 37 to 311 s each on 16 vCPUs (Intel Xeon)."]}